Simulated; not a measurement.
{"reaction": "C6H5NH2 + SiF(OSiH3)3 → HF + Si(OSiH3)3(NHC6H5)", "site": "SiF(OSiH3)3 stands for a fluoride. The surface is silica.", "what": "Exchange. It breaks H–N and Si–F, and makes H–F and Si–N.", "about": "In area-selective deposition, unwanted growth often starts at a few sites or flaws of the surface that should stay bare. This is one first reaction at such a site, of a precursor, a fragment of one, an inhibitor, a co-reactant or a by-product. The second reactant is a small molecule that stands for one site of a surface, and its other groups only cap the bonds that would go on into the solid. It's free in the gas, so it lacks the solid's stiffness, crowding and neighbouring sites, and a cap that bends round and binds can set a value or a trend. Each molecule is taken as a monomer, though some dimerise, as many of Al's do. The entropies and rates are those of two free molecules, so they don't give a chance of sticking to a surface. The reaction was listed by rule, so the same pair may react faster in another way, and its molecules may never have been made. A complex may be held by a cap, and needn't be the lowest. Formulas show which atoms were joined at the start, and no multiple bonds.", "method": {"program": "PySCF 2.15.1, in Gaussian basis sets with density fitting. Elements beyond Kr have scalar-relativistic core potentials, and lighter ones no relativity.", "search": "The learned potential OrbMol-v2 searched each molecule's shapes, conformers and spins. It sought the path from random guesses with the bonds half made, and by drawing the free molecules together, and followed each saddle down on both sides. Isomers of one complex are taken to interconvert freely.", "structures": "The lowest few forms of each molecule and the lowest path's saddles were relaxed in ωB97X-D3(BJ), in def2-TZVP with def2-SVP on C and H. So were that path's intermediates, and the reactants' complex and the deepest one where the potential binds them by over 34 kJ/mol, in one whole spin. That functional also gave the harmonic vibrations (by finite differences), the dipoles, the Mayer bond orders and the Hirshfeld charges, whose free atoms are spherical, spin-restricted Hartree–Fock ones.", "energies": "Single points on those structures in def2-TZVPD, with no counterpoise correction. ωB97M-V is the main method, and each molecule has the spin that is lowest in it. Open shells are unrestricted, and so is a singlet saddle, pair's complex or molecule with a partly filled d shell, where ωB97X-D3(BJ) finds that lower. Those states were tested for stability only in that functional, from which the others start. The d⁰ molecules of Cr, Ru and Os were tested too, unless a doubt says otherwise, but are taken as open shells only where all four functionals prefer that by 8 kJ/mol or more, since exact exchange favours it. Other singlet molecules are restricted and untested. r²SCAN has no exact exchange, and usually puts barriers too low. Spin–orbit coupling is left out, but for the levels of free O, OH and halogen atoms, which are from separate first-order PBE0 runs in our DFT code.", "thermal_terms": "Ideal gases at 1 bar, of rigid rotors with unscaled harmonic vibrations, each in one conformer. The entropy of modes under about 100 cm⁻¹ is damped by Grimme's formula. All the methods share these terms.", "rates": "Transition-state theory from the free reactants over each saddle, with Eckart's tunnelling. That is in series with their meeting, as hard spheres 5 Å across, and with the products' parting, by detailed balance with such a meeting (or for a single product, with its falling apart at kT/h). They're forward rates, in the limit of high pressure, with any complex in a steady state. An error of 10 kJ/mol changes one eightfold at 300 °C. The shared entropies' error can be tenfold too, and isn't in the spread."}, "known_errors": ["Against measurements on small molecules, ωB97M-V missed three of our five marks. Its reaction enthalpies are off by 7 kJ/mol on average (8%) in 27 cases with no transition metal, which passed, and by 20 (24%) in 14 with one, which missed. Its 16 rates of abstraction are off threefold on average, which passed. Its 12 other rates are off twentyfold, and their changes between like cases by 106%, which missed. The worst are its only two of transition metals: Ti(NMe2)4 with NH3 is ten million times too slow, for no known reason, and Fe(CO)4 with H2, which changes spin, 20,000 times too fast. Its 20 activation energies are off by 7 kJ/mol (42%), which missed. In that order CCSD(T), which lacks that Ti case, is off by 6%, 16%, elevenfold, eightfold and 21%. Four more cases have no calculated rate. Nearly all the rates are of silanes and germanes, and none is of Mo, W, Ru, Rh or Ir, nor of an exchange between centres, a silylation, an addition to an oxo or a transfer of O.", "In 47 random cases with a rate, most of them small, a separate search from other random starts gave one over ten times higher in 1 (2%), by 300,000 times, and over ten times lower in 2.", "DFT refines only the potential's lowest saddle for a stage, unless that fails. ", "No site's model was checked against a measurement on a surface. So a small difference between two sites may be chance."], "molecules": {"C6H5NH2": {"spin": "singlet", "reacting_bonds": ["H–N 1.01 Å, order 0.98"], "dipole_D": 1.51, "symmetry_number": 1}, "SiF(OSiH3)3": {"spin": "singlet", "reacting_bonds": ["Si–F 1.58 Å, order 1.22"], "charges_e": ["Si +0.63"], "dipole_D": 2.32, "symmetry_number": 3}, "HF": {"spin": "singlet", "reacting_bonds": ["H–F 0.93 Å, order 0.97"], "dipole_D": 1.9, "symmetry_number": 1}, "Si(OSiH3)3(NHC6H5)": {"spin": "singlet", "reacting_bonds": ["Si–N 1.71 Å, order 1.18"], "charges_e": ["Si +0.59"], "dipole_D": 1.38, "symmetry_number": 1}}, "reaction_enthalpy_at_298_K_kJ_mol": {"ωB97M-V": 72.9, "PW6B95-D3(BJ)": 73.0, "PBE0-D3(BJ)": 69.0, "r²SCAN-D4": 78.4, "range": "9.4 kJ/mol, 13% of their mean size", "signs": "agree"}, "of_which_zero_point_kJ_mol": -7.3, "reaction_entropy_at_298_K_J_mol_K": -39.1, "ωB97M-V_reaction_free_energy_at_1_bar_kJ_mol": {"100 °C": 88.1, "200 °C": 92.6, "300 °C": 97.1, "400 °C": 101.6}, "paths": [{"whole_spin": "singlet", "tries": 248, "path": "The lowest found. A lower one may exist.", "stages": [{"saddle_between": "the reactants' complex and the products' complex, by descents on the potential, whose saddle is like this one", "imaginary_mode_cm-1": "172i", "enthalpy_over_the_free_reactants_at_298_K_kJ_mol": {"ωB97M-V": 85.8, "PW6B95-D3(BJ)": 90.2, "PBE0-D3(BJ)": 89.3, "r²SCAN-D4": 91.5, "range": "5.7 kJ/mol, 6% of their mean size", "signs": "agree"}, "of_which_zero_point_kJ_mol": 8.1, "entropy_at_298_K_J_mol_K": -225.7, "parting": ["H–N 1.07 Å, order 0.78", "Si–F 2.40 Å, order 0.23"], "forming": ["H–F 1.51 Å, order 0.19", "Si–N 1.86 Å, order 0.83"], "charge_on_the_first_reactants_atoms_e": 0.39, "structure_Å": "N 0.00 0.00 0.00; H -0.52 -0.02 -0.87; H 0.56 -0.91 0.12; C -0.84 0.38 1.12; C -0.51 -0.06 2.40; H 0.35 -0.73 2.53; C -1.27 0.37 3.48; H -1.01 0.03 4.49; C -2.35 1.23 3.29; H -2.94 1.56 4.15; C -2.68 1.66 2.00; H -3.53 2.33 1.85; C -1.92 1.24 0.91; H -2.16 1.59 -0.10; F 2.02 -1.28 0.04; Si 1.52 1.05 -0.21; O 2.42 1.06 1.12; Si 3.42 -0.09 1.81; H 4.41 -0.64 0.88; H 2.67 -1.12 2.57; H 4.16 0.72 2.83; O 2.13 0.76 -1.66; Si 2.79 -0.60 -2.37; H 1.76 -1.65 -2.57; H 4.01 -1.09 -1.69; H 3.18 -0.12 -3.72; O 0.82 2.52 -0.28; Si 0.57 3.71 0.84; H 0.35 3.13 2.19; H 1.74 4.62 0.88; H -0.64 4.46 0.42"}], "lowest_complexes_found": [{"what": "the reactants' complex", "enthalpy_over_the_free_reactants_at_298_K_kJ_mol": {"ωB97M-V": -34.0, "PW6B95-D3(BJ)": -34.8, "PBE0-D3(BJ)": -31.7, "r²SCAN-D4": -30.9, "range": "3.9 kJ/mol, 12% of their mean size", "signs": "agree"}, "entropy_at_298_K_J_mol_K": -180.6, "parting": ["H–N 1.01 Å, order 0.96", "Si–F 1.59 Å, order 1.14"], "forming": ["H–F 2.39 Å, order 0.00", "Si–N 3.32 Å, order 0.00"], "charge_on_the_first_reactants_atoms_e": 0.12}]}], "rates": {"°C": [100, 200, 300, 400], "log10_rate_constant_cm3_per_molecule_and_s": {"ωB97M-V": [-30.2, -27.5, -25.7, -24.4], "PW6B95-D3(BJ)": [-30.8, -28.0, -26.1, -24.7], "PBE0-D3(BJ)": [-30.7, -27.9, -26.0, -24.6], "r²SCAN-D4": [-31.0, -28.1, -26.2, -24.8], "range": [0.8, 0.6, 0.5, 0.4]}, "ωB97M-V_log10_chance_per_collision": [-20.6, -18.0, -16.2, -14.9], "ωB97M-V_limited_at_300_°C_by": "a saddle", "ωB97M-V_tunnelling_factor_at_the_highest_saddle": [1.0, 1.0, 1.0, 1.0]}, "run_times": ["search over shapes, conformers and spins, with the learned potential OrbMol-v2, 3 runs (2 to 17 atoms): 12 to 45 s each on 4 vCPUs (AMD EPYC, Intel Xeon).", "ωB97X-D3(BJ) relaxations and vibrations, and single points in four functionals, in PySCF, 2 runs (2 to 14 atoms): 10 to 452 s each on 4 vCPUs (AMD EPYC).", "ωB97X-D3(BJ) relaxations and vibrations, and single points in four functionals, in PySCF (17 atoms): 857 s on 16 vCPUs (AMD EPYC).", "search over shapes, conformers and spins, with the learned potential OrbMol-v2 (29 atoms): 130 s on 16 vCPUs (Intel Xeon).", "ωB97X-D3(BJ) relaxations and vibrations, and single points in four functionals, in PySCF (29 atoms): 2,360 s on 32 vCPUs (AMD EPYC).", "search for a reaction's path, with the learned potential OrbMol-v2, 2 runs (31 atoms): 1,505 to 1,943 s each on 16 vCPUs (AMD EPYC).", "ωB97X-D3(BJ) saddle search and vibrations, and single points in four functionals, in PySCF (31 atoms): 3,574 s on 32 vCPUs (AMD EPYC).", "ωB97X-D3(BJ) relaxation of a complex, its vibrations, and single points in four functionals, in PySCF (31 atoms): 3,103 s on 32 vCPUs (AMD EPYC)."]}